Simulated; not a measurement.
{"formula": "Gd5O4(TeO3)2Cl3", "space_group": "C2/m", "property": "refractive index and optical absorption", "method": {"name": "r²SCAN by independent particles, moved to HSE06's gap, without excitons, local fields, phonons or spin–orbit coupling", "program": "dft", "known_error": "We have no test on magnets, and in our tests on 54 other crystals with direct gaps over 1.2 eV, it missed the refractive index measured below the gap by 3% on average."}, "notes": ["In a magnet one shift for all transitions is crude, and those within an ion's own shell, which colour many such crystals, are missing. If p, d or f levels of Te form a band edge, spin–orbit coupling mixes them, which can brighten a weak or forbidden transition, though not one that parity forbids, and can shrink the spread between polarisations. r²SCAN misplaces the f levels of Gd, so the transitions from or to them are unreliable.", "The remaining notes are on the crystal's structure and ground state.", "The gap in r²SCAN is typically 20 to 30% too narrow, by our tests.", "r²SCAN can choose the wrong magnetic order, or give one to a crystal that really has none."], "caution": "The crystal's structure or ground state is in some doubt; see the notes after the results.", "structure": {"cell": {"a": 12.369, "b": 5.574, "c": 10.068, "beta": 89.74}, "sites": [["Gd", "2a", 0, 0, 0], ["Gd", "4i", 0.2897, 0, 0.1023], ["Gd", "4i", 0.4018, 0, 0.7732], ["Te", "4i", 0.0883, 0, 0.6713], ["Cl", "2d", 0, 0.5, 0.5], ["Cl", "4i", 0.1623, 0, 0.3451], ["O", "4i", 0.2322, 0, 0.7132], ["O", "8j", 0.0555, 0.2436, 0.798], ["O", "8j", 0.1448, 0.2535, 0.0573]], "relaxed_in": "r²SCAN", "starting_structure": "a guess, made by putting other elements into another crystal's structure, and relaxing or resizing it with learned potentials"}, "values": {"refractive_index_at_long_wavelengths": 1.97, "electronic_permittivity": 3.88, "refractive_index_at_589_nm": 2.01, "refractive_index_at_589_nm_by_polarisation": {"at 20° from c": 1.96, "along b": 2.01, "at 20° from a": 2.06}, "birefringence_at_long_wavelengths": 0.089, "birefringence_at_589_nm": 0.098, "abbe_number": 34, "onset_of_direct_absorption_at_1_per_μm_eV": 5.0, "onset_above_band_gap_eV": 0.17, "onset_of_direct_absorption_at_10_per_μm_eV": 5.49, "direct_absorption_at_589_nm_per_μm": 0, "efficiency_of_an_ideal_solar_cell_0.5_μm_thick_by_direct_absorption_percent": 0.0}, "ground_state": {"method": "r²SCAN", "program": "dft", "energy_above_hull_meV_per_atom": 0, "magnetic_order": "antiferromagnetic", "kind_of_order_is_decided_in_this_method": false}, "notes_on_the_results": {"notes": ["Every transition is moved up by 0.92 eV, which makes the least direct gap 4.98 eV, as in HSE06. The band gap in HSE06 is 4.83 eV, and without phonons nothing is absorbed between the two.", "The transition across r²SCAN's least direct gap is weak: its Kane energy 2|p|²/m is 0.15 eV, as a mean over polarisations. That is summed over the 2 transitions within about 0.03 eV of the lowest. The first transition at that point whose mean Kane energy is 1 eV or more lies 0.83 eV higher.", "Some polarisation reaches 1 per μm at 4.98 eV, and at 5.14 eV all of them do, a spread of 0.16 eV. The first polarisation lies along b and the last at 44° from a, 90° apart.", "Up to 12 eV, the mean ε₂, smoothed by 0.1 eV, has peaks of 3.7 at 6.3 eV and 5.5 at 10.0 eV.", "The onsets share the error of HSE06's gap. In our tests on crystals other than halides to which it gave 4 to 6 eV, HSE06 missed 14 measured band gaps by 0.4 eV on average, nearly always too narrow, and 28 edges of absorption by as much, either way.", "The remaining notes are on the crystal's structure and ground state.", "The magnetic order is undecided, since the lowest states are too close to rank with confidence."]}, "run_times": {"this_property": ["HSE06 single point with band energies (40 atoms, 12 k-points, bands at 6 k-points, spin-polarised): 96 s on 32 vCPUs (Intel Xeon).", "r²SCAN single point with independent-particle optics (40 atoms, 60 k-points, 15-point k-mesh for the optics, 461 bands, k·p interpolation between the k-points, spin-polarised): 6.8 min on 16 vCPUs (Intel Xeon).", "r²SCAN single point with independent-particle optics (40 atoms, 60 k-points, 1 k-point for the optics, 196 empty bands, spin-polarised): 11 min on 16 vCPUs (Intel Xeon).", "Together these used 5.5 vCPU-hours."]}}